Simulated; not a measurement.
{"film": "amorphous In–Ga oxide (In:Ga = 1:5)", "defect": "an added N₂ molecule", "series": "N₂ molecules in amorphous In–Ga oxide (In:Ga = 1:5), from site to site", "method": "Plane-wave PAW DFT in our DFT code, at the one k-point (¼, ¼, ¼) and at the film's own fixed lattice. r²SCAN found the structures, with the middle of a smooth cutoff at 330 eV in the searches and then at 540 eV. HSE06, DD-PBE0 and HISS are single points at those structures, at 510 eV. DD-PBE0 has 1/ε∞ = 0.298 of exact exchange, by the film's calculated ε∞, and HISS is a double range-separated hybrid. An even number of electrons was relaxed without spin, and then tested for a lower magnetic state in r²SCAN, but not in the hybrids. \"HSE06, relaxed\" is no single point, but has each structure converged again in HSE06. At each charge DFT relaxed starting structures about the site. Where a first round of those gave a form of the wanted sort, with an even number of electrons, a learned potential proposed more. The lowest form of that sort was taken, which needn't be the lowest in the cell. Where hops were searched, it then settled, step by step, into any lower minimum that it reaches with its charge kept, either over less than 0.2 eV or, if that minimum is no hop away, by a way no higher than its lowest hop. The film wasn't annealed about it. Only whole, neutral N₂ was searched. The first starts lay within about 3.5 Å of the chosen O, and were followed wherever they relaxed to. No dispersion correction was added, which would lower a molecule's energy in the film. Its turning and rattling are treated as harmonic vibrations, which is crude in a wide void. A formation energy counts from the free molecule at rest. The edges are from a 2×2×2 mesh through Γ. Electrons that spread over more than a quarter of the atoms are the band's, and give no value. Atoms' charges and spins, lengths and harmonic wavenumbers are r²SCAN's, the last with all but the defect's own atoms held. A free energy adds the ideal gases, those atoms' modes and an O₂'s spin states, less the chosen O's three modes for each O of the film that those atoms include or replace, and no other change in the film's vibrations or edges. To see whether the glass itself had relaxed, each of r²SCAN's forms was undone and relaxed, which can miss a gain. A form one hop away wasn't, and may include one. It's the end of a hop that was recorded, and others may end lower. In, Ga and Zn count as bonded to O, F or N within 2.65, 2.35 and 2.5 Å, and to Cl within 0.35 more. Two anions are bonded within 2.1 Å, or 2.3 with Cl. A metal's count of O leaves out an added O₂. Its bond to O is broken or made if it passes that length by 0.15 Å on both sides. Coordinates are in Å from the middle of the defect's anions, or from the O that has most of a lone hole, as are a form's distances to the chosen site and to other forms. The film's change leaves out any atom that is added or taken out, with its bonds.", "film's_making": "The film is modelled by 8 cubic, periodic and stoichiometric cells of 180 atoms, with no surface and no hydrogen of their own. A learned potential cooled each from a melt, at 10 K/ps from 1,900 to 700 K, at no pressure. r²SCAN relaxed the cells to zero pressure, though a cube keeps a shear stress of about 1 GPa, and aged them: it put a vacancy (neutral, and +2) or a proton at each O, or a hydride beside each metal atom, relaxed, undid that and relaxed again, and kept any form that was over 0.04 eV lower with no O–O or metal–metal bond. A wider search can still find lower ones. A sputtered or ALD film isn't made so, and its structure may differ.", "known_errors": "At 30 sites of ten such defects in three compositions, r²SCAN's search was repeated with up to twice the starts and other random shakes. Of their 55 forms, 51 kept their energy within 0.05 eV. The other four differed by 0.3 to 0.5 eV (20 to 35% of r²SCAN's mean gap), two each way, so a search can miss a lower form. In cells four times as large, relaxed again in r²SCAN at the lower cutoff and with no new search, 55 formation energies moved by 0.13 eV, and 39 levels by 0.12 (root mean squares; both about 9% of that gap). Those of charged added O, of two holes and of two trapped electrons moved by up to 0.5. At the same structures, 16 r²SCAN levels differed in VASP by 0.04 eV, and 47 formation energies by 0.08 (root mean squares; 3 and 6% of that gap).", "lab_check": "No energy or level of this defect in an amorphous film was compared with a measurement, so those and their trends with composition are unchecked.", "cell": {"atoms": "In12 Ga60 O108", "side_Å": 13.06, "film's_density_g/cm³": 5.5}, "site": "cell 3, site 105, an O that was chosen beside its cell's widest void", "cell's_gap_eV": {"r²SCAN": 2.07, "HSE06": 3.22, "DD-PBE0": 4.42, "HISS": 4.27, "HSE06, relaxed": 3.26}, "charges": [{"charge": "0", "starting_structures": "27", "it_is": "an N₂ molecule", "bonds": ["N–N at 1.093 Å"], "its_anions": [{"atom": "N", "its_metals_(and_how_many_O_each_has)": "none", "Bader_charge_e": -0.05}, {"atom": "N", "its_metals_(and_how_many_O_each_has)": "none", "Bader_charge_e": -0.03}], "from_the_chosen_site_Å": 2.17, "film's_change": {"furthest_move": "O by 0.42 Å"}, "atoms_within_3.5_Å_xyz": "N 0.28 0.27 -0.38; N -0.28 -0.27 0.38; O 1.62 -1.91 -0.63; O 0.40 0.84 2.64; O -1.71 2.13 0.90; O -2.87 -0.37 0.52; Ga 2.04 -0.85 -2.05; O 1.33 2.75 -0.14; O -0.89 1.95 -2.19; O 0.49 -0.62 -3.02; In 0.18 2.72 1.56; Ga 0.25 -3.20 -0.52; Ga -2.26 -1.96 1.39; O -1.50 -2.96 0.08; Ga -3.15 -0.58 -1.26", "its_own_atoms'_wavenumbers_cm⁻¹": [2403, 285, 250, 231, 164, 107], "formation_energy_eV": {"r²SCAN": 1.03, "HSE06": 1.41, "DD-PBE0": 1.37, "HISS": 1.31, "HSE06, relaxed": 1.4}, "to_add_for_a_free_energy_eV": {"against": "1 bar of N₂", "100 °C": 0.61}}], "note_on_the_runs": "A run of rough relaxations has up to four, with the time of all and the steps of the longest.", "run_times": ["rough r²SCAN relaxations of a search, in our DFT code, 9 runs (180 to 182 atoms): 92 to 1,146 s each on 4 vCPUs (AMD EPYC, Intel Xeon).", "relaxations with a learned potential, and not DFT (182 atoms): 7 s on one shared H100.", "r²SCAN relaxation and single point, in our DFT code, 2 runs (180 to 182 atoms): 192 to 294 s each on 8 vCPUs (AMD EPYC).", "single points in HSE06, DD-PBE0, HISS, with the search for lower states, in our DFT code, 2 runs (180 to 182 atoms): 41 to 43 s each on one H100.", "HSE06 relaxation and single point, in our DFT code, 2 runs (180 to 182 atoms): 24 to 25 s each on one H100.", "r²SCAN force constants by finite differences, in our DFT code, 2 runs (180 to 182 atoms): 606 to 1,067 s each on 8 vCPUs (Intel Xeon).", "the molecule N₂ in each method, with its modes, in our DFT code (2 atoms): 297 s on 8 vCPUs (AMD EPYC).", "single points in r²SCAN, HSE06, DD-PBE0, HISS, with the search for lower states, in our DFT code (180 atoms): 137 s on one H100.", "single points in HSE06, with the search for lower states, in our DFT code (180 atoms): 44 s on one H100."]}